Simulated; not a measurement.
{"material": "Pnma MoO₃(100) on P-3m1 AgScSe₂(10-14)", "family": "junctions of semiconductors and insulators", "design": {"substrate": "AgScSe2", "film": "MoO3", "fit": 1}, "method": "One abrupt interface between two stoichiometric slabs in vacuum, at 0 K, with the film strained to the substrate. Indices are on the axes of each space group's standard setting. Each crystal was relaxed beforehand in r²SCAN+rVV10 in VASP. The learned potential PET-MAD ranked its faces and endings, and with D3 chose the arrangement, and but for magnetic metals and some other magnets set the film's thinning and inner displacements and each slab's far face, which DFT holds as they are. r²SCAN+rVV10 in our DFT code (PAW, 480 eV, dipole correction) relaxed up to 6 Å on each side of the interface, and the same atoms of each slab alone, for up to three pairs of endings. The values are those of the pair with the highest work of separation less the cost of its two cuts, which is the potential's less what the bare slabs gain in DFT. Band edges are those of the unstrained bulk crystals in HSE06, plus any spin–orbit shift from r²SCAN in VASP, lined up by the atoms' potentials in each slab's middle, and followed to the interface along any field there.", "check_against_measurements": {"summary": "The valence offsets were compared with published measurements on 103 pairs, whatever face was measured, and the conduction offsets on 40, many of them derived from measured gaps. They were 0.91 and 0.93 eV off (root mean square). Half of the valence offsets were within 0.38 eV, but 19 missed by over 1 eV, and the worst by 3.9 eV. Sorted afterwards, those with a face that is said to be made neutral by a partly filled plane, or with a warning of a field, did no better than predicting no change, and those with a gap of over 6 eV were about 1.2 eV off. The work and the dipole are unchecked. About a fifth of the library was added after this comparison: most of its magnets, ordered alloys and semimetals, every crystal of over 24 atoms, and those with Pr, Nd or a noble gas.", "properties": {"valence offset": {"bar": "missed, with a mean error in a change of 0.92 eV, against a bar of 0.35 and 1.76 for predicting no change", "least_change_taken_as_resolved": "0.95 eV"}, "conduction offset": {"bar": "missed, with a mean error in a change of 0.70 eV, against a bar of 0.35 and 1.42 for predicting no change", "least_change_taken_as_resolved": "0.95 eV"}}}, "warnings": ["Nothing tests how far the two crystals would react in time, or whether this interface could be grown. Other faces, endings or oxygen contents can give very different values."], "caution": "Some of these results are doubtful; see the notes after them.", "substrate": {"formula": "AgScSe2", "space_group": "P-3m1", "lattice_lengths_A": [3.885, 3.885, 6.591], "face": "(10-14)", "cells_in_the_ending": 1, "outer_planes_before_relaxing": "Se, AgSc at 0.9 Å, Se₂ at 1.6 Å, AgSc at 2.4 Å (the cut goes through a plane of Se₂, and leaves it partly filled, with Se)", "on_the_relaxed_bare_face": "each element's outermost atom lies at a depth of 0.0 Å for Se, 1.0 Å for Sc and 1.1 Å for Ag", "hse06_gap_eV": 1.35, "r2scan_rvv10_gap_without_spin_orbit_coupling_eV": 0.91, "spin_orbit_coupling_included": true, "bare_ionisation_energy_eV": 5.22, "bare_electron_affinity_eV": 3.86}, "film": {"formula": "MoO3", "space_group": "Pnma", "lattice_lengths_A": [13.616, 3.687, 3.901], "face": "(100)", "cells_in_the_ending": 1, "outer_planes_before_relaxing": "O, MoO at 1.8 Å, O at 2.2 Å", "on_the_relaxed_bare_face": "each element's outermost atom lies at a depth of 0.0 Å for O and 1.7 Å for Mo", "note": "The lattice lengths are the unstrained crystal's, and the bare levels the strained film's.", "hse06_gap_eV": 3.2, "r2scan_rvv10_gap_without_spin_orbit_coupling_eV": 2.25, "spin_orbit_coupling_included": true, "bare_ionisation_energy_eV": 9.49, "bare_electron_affinity_eV": 6.28}, "fit": "4 cells of MoO₃(100) on 1 of AgScSe₂(10-14), with [001] along [1-210], in 58.2 Å² and 156 atoms; the film is strained by +1.6% and −0.4% in the plane and −0.6% along its normal", "values": {"valence_offset_eV": -2.86, "conduction_offset_eV": -1.01, "work_of_separation_J_per_m2": 0.56, "shortest_distance_across_A": 2.14, "interface_dipole_eV": 1.41, "alignment": "staggered (type II), with the lower conduction edge in MoO₃ and the higher valence edge in AgScSe₂"}, "standard_errors": {"valence_offset_eV": 0.2, "conduction_offset_eV": 0.2, "interface_dipole_eV": 0.2}, "definitions": {"valence_offset_eV": "The film's valence edge less the substrate's.", "conduction_offset_eV": "The film's conduction edge less the substrate's.", "work_of_separation_J_per_m2": "The energy to part the interface into two relaxed slabs, with the film still strained.", "shortest_distance_across_A": "The shortest distance between an atom of the substrate and one of the film.", "interface_dipole_eV": "How far joining raises the film's levels against the substrate's, from where a common vacuum level puts them.", "standard_errors": "Rough allowances for tied endings, a field in a slab, charge in r²SCAN's bands or a semimetal's gap on the k-mesh. They aren't statistical, and leave out the method's own error."}, "search": ["the learned potential PET-MAD, with D3's dispersion, relaxed 32 placings, and has a work of separation of 0.72 J/m² for this one", "AgScSe₂ ends, before relaxing and in one cell of its face, in Se, AgSc at 0.9 Å, Se₂ at 1.6 Å, AgSc at 2.4 Å (the cut goes through a plane of Se₂, and leaves it partly filled, with Se)", "MoO₃ ends, before relaxing and in one cell of its face, in O, MoO at 1.8 Å, O at 2.2 Å"], "other_endings": [], "bonding": "shortest distance across 2.14 Å (O–Sc, the film's atom first); contacts within 1.17 times their covalent radii and 0.7 Å of both atoms' shortest: O–Sc 1.7 per nm² at 2.14 Å, O–Ag 1.7 per nm² at 2.22 Å", "structure": {"cell_A": [[3.885, 0.0, 0.0], [0.0, 14.986, 0.0], [0.0, 0.0, 57.6]], "symbols": "Se Ag Sc Se Se Ag Sc Se Se Ag Sc Se Se Ag Sc Se Se Ag Sc Se Se Ag Sc Se Se Ag Sc Se Se Ag Sc Se Se Ag Sc Se Se Ag Sc Se Se Ag Sc Se Se Ag Sc Se Se Ag Sc Se Se Ag Sc Se Se Ag Sc Se O Mo O O O O Mo O O Mo O O O O Mo O O Mo O O O O Mo O O Mo O O O O Mo O O Mo O O O O Mo O O Mo O O O O Mo O O Mo O O O O Mo O O Mo O O O O Mo O O Mo O O O O Mo O O Mo O O O O Mo O O Mo O O O O Mo O O Mo O O O O Mo O", "substrate_atoms": 60, "positions_from_the_learned_potential_A": [[1.94, 11.6, 7.15], [0.01, 2.42, 8.25], [0.0, 10.14, 8.18], [3.88, 14.81, 8.5], [1.94, 8.29, 8.75], [1.94, 5.84, 9.62], [1.94, 13.13, 9.29], [1.94, 3.06, 9.94], [0.0, 11.53, 10.4], [3.88, 8.64, 10.84], [3.88, 1.13, 10.9], [3.88, 5.88, 11.59], [1.94, 14.54, 11.76], [1.94, 11.71, 12.42], [1.94, 4.23, 12.45], [1.94, 8.93, 12.99], [0.0, 2.54, 13.28], [-0.0, 14.74, 13.87], [0.0, 7.25, 13.87], [3.89, 11.95, 14.47], [1.94, 5.56, 14.76], [1.94, 2.78, 15.35], [1.94, 10.27, 15.35], [1.94, 14.97, 15.95], [0.0, 8.59, 16.24], [-0.0, 5.8, 16.83], [-0.0, 13.29, 16.83], [3.89, 3.01, 17.43], [1.94, 11.61, 17.72], [1.94, 8.82, 18.31], [1.94, 1.33, 18.31], [1.94, 6.03, 18.91], [0.0, 14.63, 19.2], [-0.0, 11.84, 19.79], [-0.0, 4.35, 19.79], [3.89, 9.05, 20.39], [1.94, 2.66, 20.68], [1.94, 14.86, 21.27], [1.94, 7.37, 21.27], [1.94, 12.08, 21.87], [0.0, 5.69, 22.16], [-0.0, 2.9, 22.75], [-0.0, 10.39, 22.75], [3.89, 0.11, 23.34], [1.94, 8.71, 23.64], [1.94, 5.96, 24.27], [1.94, 13.42, 24.24], [1.95, 3.07, 24.76], [0.0, 11.75, 25.05], [0.0, 9.02, 25.87], [0.0, 1.5, 25.75], [0.0, 6.22, 26.19], [1.96, 14.63, 26.71], [1.94, 11.95, 27.19], [1.94, 4.56, 27.16], [1.95, 9.45, 27.84], [3.88, 2.9, 27.93], [0.04, 0.31, 28.54], [0.02, 7.64, 28.65], [1.95, 6.0, 29.29], [0.19, 13.6, 50.45], [0.36, 13.59, 48.79], [2.09, 13.6, 48.57], [0.09, 0.49, 48.28], [0.08, 13.6, 46.44], [1.97, 0.49, 46.17], [3.7, 0.49, 45.94], [3.85, 0.49, 44.27], [1.9, 13.6, 43.67], [1.74, 13.6, 42.01], [0.01, 13.56, 41.79], [2.02, 0.47, 41.5], [2.04, 13.59, 39.67], [0.16, 0.51, 39.39], [2.32, 0.46, 39.17], [2.16, 0.45, 37.5], [0.21, 13.56, 36.91], [0.37, 13.55, 35.26], [2.1, 13.56, 35.01], [0.1, 0.44, 34.7], [0.08, 13.56, 32.92], [1.96, 0.44, 32.6], [3.69, 0.43, 32.45], [0.02, 0.35, 30.75], [0.19, 2.36, 50.45], [0.36, 2.35, 48.79], [2.09, 2.36, 48.57], [0.09, 4.23, 48.28], [0.08, 2.36, 46.44], [1.97, 4.23, 46.17], [3.7, 4.24, 45.94], [3.85, 4.24, 44.27], [1.9, 2.36, 43.67], [1.74, 2.36, 42.01], [0.01, 2.32, 41.79], [2.02, 4.22, 41.5], [2.04, 2.35, 39.67], [0.16, 4.26, 39.39], [2.32, 4.2, 39.17], [2.16, 4.19, 37.5], [0.21, 2.32, 36.91], [0.36, 2.32, 35.25], [2.1, 2.33, 35.02], [0.1, 4.22, 34.7], [0.08, 2.29, 32.94], [1.96, 4.2, 32.61], [3.7, 4.16, 32.4], [3.88, 3.94, 30.76], [0.19, 6.1, 50.45], [0.36, 6.1, 48.79], [2.09, 6.11, 48.57], [0.09, 7.98, 48.28], [0.08, 6.11, 46.44], [1.97, 7.98, 46.17], [3.7, 7.98, 45.94], [3.85, 7.98, 44.27], [1.9, 6.11, 43.67], [1.74, 6.1, 42.01], [0.01, 6.07, 41.79], [2.02, 7.97, 41.5], [2.04, 6.1, 39.67], [0.16, 8.01, 39.39], [2.32, 7.95, 39.17], [2.16, 7.94, 37.5], [0.21, 6.07, 36.91], [0.36, 6.07, 35.26], [2.09, 6.08, 34.99], [0.09, 7.93, 34.64], [0.06, 6.11, 32.69], [1.95, 7.98, 32.56], [3.67, 7.97, 32.4], [3.88, 8.19, 30.69], [0.19, 9.85, 50.45], [0.36, 9.85, 48.79], [2.09, 9.85, 48.57], [0.09, 11.73, 48.28], [0.08, 9.85, 46.44], [1.97, 11.73, 46.17], [3.7, 11.73, 45.94], [3.85, 11.73, 44.27], [1.9, 9.86, 43.67], [1.74, 9.85, 42.01], [0.01, 9.82, 41.79], [2.02, 11.71, 41.5], [2.04, 9.85, 39.67], [0.16, 11.75, 39.39], [2.32, 11.7, 39.17], [2.16, 11.69, 37.5], [0.21, 9.81, 36.91], [0.36, 9.82, 35.25], [2.1, 9.79, 35.01], [0.1, 11.68, 34.73], [0.09, 9.83, 32.91], [1.97, 11.69, 32.59], [3.71, 11.69, 32.39], [3.88, 11.72, 30.72]], "relaxed_positions_A": [[1.94, 11.6, 7.15], [0.01, 2.42, 8.25], [0.0, 10.14, 8.18], [3.88, 14.81, 8.5], [1.94, 8.29, 8.75], [1.94, 5.84, 9.62], [1.94, 13.13, 9.29], [1.94, 3.06, 9.94], [0.0, 11.53, 10.4], [3.88, 8.64, 10.84], [3.88, 1.13, 10.9], [3.88, 5.88, 11.59], [1.94, 14.54, 11.76], [1.94, 11.71, 12.42], [1.94, 4.23, 12.45], [1.94, 8.93, 12.99], [0.0, 2.54, 13.28], [0.0, 14.74, 13.87], [0.0, 7.25, 13.87], [3.89, 11.95, 14.47], [1.94, 5.56, 14.76], [1.94, 2.78, 15.35], [1.94, 10.27, 15.35], [1.94, 14.97, 15.95], [0.0, 8.59, 16.24], [0.0, 5.8, 16.83], [0.0, 13.29, 16.83], [3.89, 3.01, 17.43], [1.94, 11.61, 17.72], [1.94, 8.82, 18.31], [1.94, 1.33, 18.31], [1.94, 6.03, 18.91], [0.0, 14.63, 19.2], [0.0, 11.84, 19.79], [0.0, 4.35, 19.79], [3.89, 9.05, 20.39], [1.94, 2.66, 20.68], [1.94, 14.86, 21.27], [1.94, 7.37, 21.27], [1.94, 12.08, 21.87], [0.0, 5.69, 22.16], [0.0, 2.9, 22.75], [0.0, 10.39, 22.75], [3.89, 0.11, 23.34], [1.94, 8.71, 23.64], [1.94, 5.96, 24.24], [1.94, 13.42, 24.22], [1.94, 3.09, 24.76], [0.0, 11.75, 25.07], [-0.0, 9.05, 25.88], [-0.0, 1.51, 25.72], [-0.01, 6.25, 26.18], [1.95, 14.64, 26.7], [1.94, 11.94, 27.16], [1.93, 4.57, 27.15], [1.94, 9.46, 27.9], [3.88, 2.91, 27.94], [0.01, 0.32, 28.49], [-0.01, 7.65, 28.6], [1.93, 6.01, 29.31], [0.18, 13.61, 50.42], [0.35, 13.6, 48.76], [2.09, 13.61, 48.54], [0.08, 0.5, 48.25], [0.07, 13.61, 46.41], [1.96, 0.5, 46.13], [3.69, 0.5, 45.9], [3.85, 0.5, 44.24], [1.89, 13.61, 43.64], [1.73, 13.61, 41.98], [0.0, 13.57, 41.75], [2.01, 0.48, 41.47], [2.03, 13.6, 39.64], [0.15, 0.52, 39.36], [2.31, 0.47, 39.14], [2.15, 0.46, 37.47], [0.2, 13.57, 36.88], [0.37, 13.56, 35.22], [2.11, 13.57, 35.0], [0.11, 0.45, 34.7], [0.05, 13.57, 32.91], [1.97, 0.47, 32.57], [3.74, 0.43, 32.41], [0.01, 0.34, 30.72], [0.18, 2.37, 50.42], [0.35, 2.36, 48.76], [2.09, 2.37, 48.54], [0.08, 4.24, 48.25], [0.07, 2.37, 46.41], [1.96, 4.24, 46.13], [3.69, 4.25, 45.9], [3.85, 4.25, 44.24], [1.89, 2.37, 43.64], [1.73, 2.37, 41.98], [0.0, 2.33, 41.75], [2.01, 4.23, 41.47], [2.03, 2.36, 39.64], [0.15, 4.27, 39.36], [2.31, 4.21, 39.14], [2.15, 4.2, 37.47], [0.2, 2.33, 36.88], [0.37, 2.33, 35.22], [2.11, 2.33, 35.01], [0.11, 4.21, 34.73], [0.06, 2.32, 32.93], [1.95, 4.22, 32.63], [3.7, 4.18, 32.42], [3.85, 4.08, 30.76], [0.18, 6.11, 50.42], [0.35, 6.11, 48.76], [2.09, 6.12, 48.54], [0.08, 7.99, 48.25], [0.07, 6.12, 46.41], [1.96, 7.99, 46.13], [3.69, 7.99, 45.9], [3.85, 7.99, 44.24], [1.89, 6.12, 43.64], [1.73, 6.11, 41.98], [0.0, 6.08, 41.75], [2.01, 7.98, 41.47], [2.03, 6.11, 39.64], [0.15, 8.02, 39.36], [2.31, 7.96, 39.14], [2.15, 7.95, 37.47], [0.2, 6.08, 36.88], [0.37, 6.08, 35.22], [2.1, 6.09, 35.0], [0.1, 7.95, 34.67], [0.06, 6.1, 32.86], [1.96, 7.94, 32.55], [3.7, 7.97, 32.41], [3.88, 8.09, 30.7], [0.18, 9.86, 50.42], [0.35, 9.86, 48.76], [2.09, 9.86, 48.54], [0.08, 11.74, 48.25], [0.07, 9.86, 46.41], [1.96, 11.74, 46.13], [3.69, 11.74, 45.9], [3.85, 11.74, 44.24], [1.89, 9.87, 43.64], [1.73, 9.86, 41.98], [0.0, 9.83, 41.75], [2.01, 11.72, 41.47], [2.03, 9.86, 39.64], [0.15, 11.76, 39.36], [2.31, 11.71, 39.14], [2.15, 11.7, 37.47], [0.2, 9.82, 36.88], [0.37, 9.83, 35.22], [2.1, 9.81, 35.0], [0.11, 11.69, 34.73], [0.06, 9.81, 32.91], [1.98, 11.68, 32.56], [3.77, 11.7, 32.35], [3.88, 11.75, 30.68]], "largest_force_eV_per_A": 0.142}, "notes_on_the_results": {"warnings": ["AgScSe₂'s bare levels, and so the dipole, are those of its partly filled plane, and may be far from a real surface's. So may the line-up, where the crystals hardly bond.", "In r²SCAN's narrower gaps the two crystals' bands overlap, so charge that passes between them may make the offsets too small."]}, "run_times": ["structure search with the learned potential PET-MAD and D3 (156 atoms): 444 s on 16 vCPUs (AMD EPYC).", "r²SCAN+rVV10 potentials and edges of a bulk crystal in our DFT code, 2 runs (4 to 16 atoms): 3 to 6 s each on 16 vCPUs (AMD EPYC).", "HSE06 band edges of a bulk crystal in our DFT code, 2 runs (4 to 16 atoms): 13 to 14 s each on 16 vCPUs (AMD EPYC, Intel Xeon).", "r²SCAN+rVV10 relaxation of a slab in our DFT code, 3 runs (60 to 156 atoms): 63 to 1,173 s each on 16 vCPUs (AMD EPYC).", "r²SCAN+rVV10 single point of a slab in our DFT code, 3 runs (60 to 156 atoms): 49 to 343 s each on 16 vCPUs (AMD EPYC, Intel Xeon)."]}